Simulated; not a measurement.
{"material": "P4/mmm PdHg(101) on C2/c ZrMo₂O₈(20-1)", "family": "metals on semiconductors and insulators", "design": {"substrate": "ZrMo2O8", "film": "PdHg", "fit": 1}, "method": "One abrupt interface between two stoichiometric slabs in vacuum, at 0 K, with the film strained to the substrate. Indices are on the axes of each space group's standard setting. Each crystal was relaxed beforehand in r²SCAN+rVV10 in VASP. The learned potential PET-MAD ranked its faces and endings, and with D3 chose the arrangement, and but for magnetic metals and some other magnets set the film's thinning and inner displacements and each slab's far face, which DFT holds as they are. r²SCAN+rVV10 in our DFT code (PAW, 480 eV, dipole correction) relaxed up to 6 Å on each side of the interface, and the same atoms of each slab alone, for up to three pairs of endings. The values are those of the pair with the highest work of separation less the cost of its two cuts, which is the potential's less what the bare slabs gain in DFT. Band edges are those of the unstrained bulk crystals in HSE06, plus any spin–orbit shift from r²SCAN in VASP, lined up by the atoms' potentials in each slab's middle, and followed to the interface along any field there.", "check_against_measurements": {"summary": "The barriers were compared with published measurements on 249 pairs, whatever face was measured and with a pair's two barriers related by its measured gap, and were 0.45 eV off for electrons and 0.53 for holes (root mean square), with the largest misses on wide gaps. Their differences between two substrates under one metal beat predicting none, though for electrons only narrowly without the gaps of over 5 eV, but those between two metals on one substrate didn't: they were 0.44 eV off against 0.38, though 70% of those measured at 0.2 eV or more had the right sign. The works were compared with those of 62 pairs, mostly from liquid drops on ceramics or glass and then raised by 28% (the median by which the solid metals' calculated surface energies exceed their liquids' measured surface tensions), and were 0.76 J/m² too high on average, most of all on nitrides, SiC and diamond, and their differences were worse than predicting none (1.04 against 0.54 J/m²). The dipole is unchecked. Where two metals' barriers were calculated to differ by 0.65 eV or more, the measured difference was typically a third of that, so a ranking of metals is the calculation's, and may not hold in real contacts. The 25 electron barriers that were calculated at 0.6 eV or less, with 1.5 eV or more for holes, were 0.5 eV too low on average. About a fifth of the library was added after this comparison: most of its magnets, ordered alloys and semimetals, every crystal of over 24 atoms, and those with Pr, Nd or a noble gas. Eleven electron barriers with those metals, seven of them Cr's, were then 0.77 eV off, or 0.43 without Cr on BN, which was 2.2 eV too low. Three more were stopped unfinished.", "properties": {"electron barrier": {"bar": "missed, with an error in a change of substrate of 0.63 eV, against a bar of 0.40 and 1.31 for predicting no change", "least_change_taken_as_resolved": "0.65 eV"}, "hole barrier": {"bar": "missed, with an error in a change of substrate of 0.80 eV, against a bar of 0.40 and 1.71 for predicting no change", "least_change_taken_as_resolved": "0.8 eV"}}, "failed": {"a barrier's change between two metals on one substrate": "an error of 0.44 eV, against a bar of 0.40 and 0.38 for predicting no change", "work of separation": "an error in a change of 1.04 J/m², against a bar of 0.45 and 0.54 for predicting no change"}}, "known_limit": "Against measurements of liquid metals on crystals with a gap, this method's works of separation did worse than predicting no change. They are those of ideal, clean faces, and can be many times the measured ones, above all on diamond, SiC and nitrides.", "warnings": ["Nothing tests how far the two crystals would react in time, or whether this interface could be grown. Other faces, endings or oxygen contents can give very different values."], "caution": "Some of these results are doubtful; see the notes after them.", "substrate": {"formula": "ZrMo2O8", "space_group": "C2/c", "lattice_lengths_A": [11.479, 7.852, 7.46], "face": "(20-1)", "cells_in_the_ending": 1, "outer_planes_before_relaxing": "O, O₃ at 0.6 Å, Mo at 0.9 Å, Zr at 1.4 Å (the cut goes through a plane of O₂, and leaves it partly filled, with O)", "on_the_relaxed_bare_face": "each element's outermost atom lies at a depth of 0.0 Å for O, 1.6 Å for Mo and 1.9 Å for Zr", "hse06_gap_eV": 4.33, "r2scan_rvv10_gap_without_spin_orbit_coupling_eV": 3.3, "spin_orbit_coupling_included": true, "bare_ionisation_energy_eV": 9.44, "bare_electron_affinity_eV": 5.11}, "film": {"formula": "PdHg", "space_group": "P4/mmm", "lattice_lengths_A": [3.03, 3.03, 3.791], "face": "(101)", "cells_in_the_ending": 1, "outer_planes_before_relaxing": "PdHg, PdHg at 2.4 Å", "on_the_relaxed_bare_face": "each element's outermost atom lies at a depth of 0.0 Å for Hg and 0.3 Å for Pd", "note": "The lattice lengths are the unstrained crystal's, and the bare levels the strained film's.", "bare_work_function_eV": 4.71}, "fit": "7 cells of PdHg(101) on 2 of ZrMo₂O₈(20-1), with [1-2-1] along [1-12], in 102.8 Å² and 224 atoms; the film is strained by +2.7% and −2.7% in the plane and +0.4% along its normal", "values": {"electron_barrier_eV": 0.34, "hole_barrier_eV": 3.99, "work_of_separation_J_per_m2": 0.52, "shortest_distance_across_A": 2.25, "interface_dipole_eV": -0.75}, "standard_errors": {"electron_barrier_eV": 0.2, "hole_barrier_eV": 0.2, "interface_dipole_eV": 0.2}, "definitions": {"electron_barrier_eV": "The substrate's conduction edge less the Fermi level.", "hole_barrier_eV": "The Fermi level less the substrate's valence edge.", "work_of_separation_J_per_m2": "The energy to part the interface into two relaxed slabs, with the film still strained.", "shortest_distance_across_A": "The shortest distance between an atom of the substrate and one of the film.", "interface_dipole_eV": "How far joining raises the film's levels against the substrate's, from where a common vacuum level puts them.", "standard_errors": "Rough allowances for tied endings, a field in a slab, charge in r²SCAN's bands or a semimetal's gap on the k-mesh. They aren't statistical, and leave out the method's own error."}, "search": ["the learned potential PET-MAD, with D3's dispersion, relaxed 32 placings, and has a work of separation of 0.64 J/m² for this one", "ZrMo₂O₈ ends, before relaxing and in one cell of its face, in O, O₃ at 0.6 Å, Mo at 0.9 Å, Zr at 1.4 Å (the cut goes through a plane of O₂, and leaves it partly filled, with O)", "PdHg ends, before relaxing and in one cell of its face, in PdHg, PdHg at 2.4 Å", "PdHg's (101) is (111) on the fcc-like axes that are often used for it"], "other_endings": [], "bonding": "shortest distance across 2.25 Å (Pd–O, the film's atom first); contacts within 1.17 times their covalent radii and 0.7 Å of both atoms' shortest: Pd–O 2.9 per nm² at 2.25–2.34 Å, Hg–Zr 1.0 per nm² at 3.26 Å", "structure": {"cell_A": [[7.635, 0.0, 0.0], [0.44, 13.469, 0.0], [0.0, 0.0, 44.8]], "symbols": "O O O O Mo Zr Mo O O O O O O O O Mo Zr Mo O O O O O O O O Mo Zr Mo O O O O O O O O Mo Zr Mo O O O O O O O O Mo Zr Mo O O O O O O O O Mo Zr Mo O O O O O O O O Mo Zr Mo O O O O O O O O Mo Zr Mo O O O O O O O O Mo Zr Mo O O O O O O O O Mo Zr Mo O O O O O O O O Mo Zr Mo O O O O O O O O Mo Zr Mo O O O O O O O O Mo Zr Mo O O O O O O O O Mo Zr Mo O O O O Pd Hg Pd Hg Pd Hg Pd Hg Pd Hg Pd Hg Pd Hg Pd Hg Pd Hg Pd Hg Pd Hg Pd Hg Pd Hg Pd Hg Pd Hg Pd Hg Pd Hg Pd Hg Pd Hg Pd Hg Pd Hg Pd Hg Pd Hg Pd Hg Pd Hg Pd Hg Pd Hg Pd Hg Pd Hg Pd Hg Pd Hg Pd Hg Pd Hg Pd Hg Pd Hg", "substrate_atoms": 154, "positions_from_the_learned_potential_A": [[0.93, 1.63, 6.76], [6.56, 0.33, 8.04], [0.95, 5.08, 7.57], [3.98, 4.65, 7.3], [2.72, 5.35, 8.22], [6.89, 5.11, 8.65], [0.84, 1.68, 8.43], [6.98, 3.04, 8.77], [2.0, 13.42, 9.0], [2.07, 2.8, 8.85], [3.27, 5.14, 9.94], [0.58, 5.87, 9.96], [4.7, 1.84, 10.37], [5.87, 4.48, 10.43], [7.57, 1.36, 10.43], [6.16, 2.63, 10.68], [4.54, 6.2, 11.16], [0.74, 6.07, 11.75], [2.47, 0.01, 11.84], [2.49, 6.57, 12.05], [0.6, 4.53, 12.38], [6.29, 2.56, 12.45], [4.37, 4.68, 12.62], [2.45, 2.8, 13.13], [0.55, 0.72, 13.17], [4.18, 0.55, 13.32], [2.32, 1.18, 13.56], [6.15, 1.08, 13.97], [4.45, 4.48, 14.38], [3.01, 5.83, 14.62], [4.87, 2.71, 14.77], [5.81, 5.37, 14.81], [2.54, 1.2, 15.32], [7.45, 1.96, 15.38], [0.58, 4.54, 15.89], [5.12, 0.46, 15.94], [3.37, 4.07, 16.09], [1.94, 5.43, 16.32], [3.84, 2.09, 16.73], [7.67, 1.99, 17.15], [5.8, 2.62, 17.38], [1.8, 2.45, 17.53], [7.53, 0.37, 17.58], [2.02, 5.22, 18.09], [3.67, 0.53, 18.15], [5.79, 5.38, 18.66], [3.89, 3.29, 18.7], [7.52, 3.13, 18.85], [5.66, 3.75, 19.09], [1.85, 3.65, 19.5], [3.75, 0.32, 19.91], [2.32, 1.67, 20.15], [0.58, 5.28, 20.3], [5.12, 1.21, 20.34], [5.82, 3.77, 20.88], [3.06, 4.51, 21.14], [7.5, 0.38, 21.16], [0.8, 3.03, 21.47], [6.73, 6.65, 21.68], [1.17, 1.23, 21.77], [7.13, 4.61, 22.21], [3.25, 4.52, 22.9], [1.36, 5.14, 23.22], [5.05, 5.11, 23.18], [3.22, 2.9, 23.31], [1.03, 1.0, 23.58], [6.93, 3.18, 23.66], [5.56, 0.93, 24.21], [7.0, 5.87, 25.05], [3.2, 5.53, 24.74], [1.25, 6.08, 25.07], [5.05, 6.4, 24.91], [7.48, 2.41, 25.2], [6.2, 2.71, 26.34], [0.49, 0.74, 25.98], [1.08, 3.52, 25.67], [1.6, 5.98, 26.79], [4.97, 8.37, 6.76], [2.96, 7.06, 8.04], [4.99, 11.81, 7.57], [0.38, 11.38, 7.3], [6.76, 12.09, 8.22], [3.3, 11.84, 8.65], [4.87, 8.42, 8.43], [3.39, 9.78, 8.77], [5.59, 6.69, 9.0], [6.11, 9.53, 8.85], [7.31, 11.88, 9.94], [4.62, 12.6, 9.96], [1.11, 8.57, 10.37], [2.28, 11.22, 10.43], [3.98, 8.1, 10.43], [2.56, 9.37, 10.68], [0.94, 12.93, 11.16], [4.78, 12.8, 11.75], [6.51, 6.74, 11.84], [6.53, 13.31, 12.05], [4.64, 11.26, 12.38], [2.69, 9.29, 12.45], [0.77, 11.42, 12.62], [6.49, 9.54, 13.13], [4.59, 7.45, 13.17], [0.59, 7.29, 13.32], [6.35, 7.91, 13.56], [2.55, 7.81, 13.97], [0.85, 11.21, 14.38], [7.05, 12.57, 14.62], [1.27, 9.44, 14.77], [2.22, 12.1, 14.81], [6.57, 7.94, 15.32], [3.85, 8.7, 15.38], [4.61, 11.27, 15.89], [1.52, 7.2, 15.94], [7.41, 10.81, 16.09], [5.98, 12.16, 16.32], [7.88, 8.83, 16.73], [4.07, 8.73, 17.15], [2.2, 9.35, 17.38], [5.84, 9.19, 17.53], [3.93, 7.1, 17.58], [6.06, 11.95, 18.09], [7.71, 7.26, 18.15], [2.2, 12.11, 18.66], [7.93, 10.03, 18.7], [3.93, 9.86, 18.85], [2.06, 10.49, 19.09], [5.89, 10.39, 19.5], [7.78, 7.05, 19.91], [6.35, 8.41, 20.15], [4.61, 12.02, 20.3], [1.52, 7.94, 20.34], [2.29, 10.49, 20.86], [7.2, 11.24, 20.98], [3.93, 7.15, 21.34], [4.88, 9.77, 21.44], [3.09, 13.39, 21.63], [5.3, 8.01, 21.8], [3.59, 11.43, 22.18], [7.36, 11.12, 22.72], [5.56, 11.76, 22.98], [1.49, 11.7, 23.03], [7.34, 9.46, 23.02], [5.33, 7.86, 23.63], [3.31, 9.76, 23.54], [1.43, 7.73, 24.73], [3.63, 12.65, 24.2], [7.28, 12.06, 24.66], [5.47, 12.88, 24.75], [1.64, 12.69, 24.89], [3.59, 9.71, 25.27], [2.28, 10.83, 25.9], [3.99, 8.03, 25.91], [5.05, 10.59, 25.5], [5.13, 13.16, 26.44], [0.7, 13.29, 37.79], [5.22, 0.76, 38.04], [6.65, 1.37, 35.54], [7.56, 11.92, 35.51], [1.38, 12.5, 33.18], [6.32, 13.47, 33.18], [7.35, 0.58, 30.82], [0.62, 11.17, 30.87], [2.06, 11.73, 28.54], [7.06, 12.72, 28.39], [1.6, 7.52, 37.79], [6.56, 8.45, 38.04], [0.36, 9.07, 35.54], [0.82, 6.15, 35.51], [2.28, 6.73, 33.18], [7.22, 7.69, 33.18], [1.04, 8.23, 30.87], [1.47, 5.39, 30.81], [2.98, 5.87, 28.54], [7.64, 7.17, 28.42], [6.09, 11.37, 37.79], [3.41, 12.3, 38.04], [4.85, 12.92, 35.54], [5.31, 10.0, 35.51], [6.77, 10.58, 33.18], [4.07, 11.54, 33.18], [5.58, 12.09, 30.85], [5.97, 9.2, 30.84], [7.37, 9.92, 28.59], [4.72, 10.82, 28.46], [6.99, 5.6, 37.79], [4.32, 6.53, 38.04], [5.75, 7.14, 35.54], [6.22, 4.23, 35.51], [7.67, 4.81, 33.18], [4.98, 5.77, 33.18], [6.43, 6.3, 30.83], [6.87, 3.47, 30.82], [0.72, 3.99, 28.55], [5.62, 5.1, 28.23], [3.84, 9.45, 37.79], [1.17, 10.38, 38.04], [2.6, 10.99, 35.54], [3.07, 8.08, 35.51], [4.53, 8.65, 33.18], [1.83, 9.62, 33.18], [3.31, 10.15, 30.86], [3.73, 7.28, 30.82], [5.01, 7.96, 28.46], [2.35, 8.9, 28.46], [4.75, 3.67, 37.79], [2.07, 4.61, 38.04], [3.5, 5.22, 35.54], [3.97, 2.3, 35.51], [5.43, 2.88, 33.18], [2.73, 3.84, 33.18], [4.2, 4.42, 30.79], [4.65, 1.54, 30.82], [6.11, 2.16, 28.52], [3.41, 3.08, 28.34], [2.5, 1.75, 37.79], [7.46, 2.68, 38.04], [1.26, 3.29, 35.54], [1.73, 0.38, 35.51], [3.18, 0.96, 33.18], [0.49, 1.92, 33.18], [1.96, 2.49, 30.83], [2.86, 13.08, 30.82], [3.9, 0.17, 28.53], [1.21, 1.17, 28.42]], "relaxed_positions_A": [[0.93, 1.63, 6.76], [6.56, 0.33, 8.04], [0.95, 5.08, 7.57], [3.98, 4.65, 7.3], [2.72, 5.35, 8.22], [6.89, 5.11, 8.65], [0.84, 1.68, 8.43], [6.98, 3.04, 8.77], [2.0, 13.42, 9.0], [2.07, 2.8, 8.85], [3.27, 5.14, 9.94], [0.58, 5.87, 9.96], [4.7, 1.84, 10.37], [5.87, 4.48, 10.43], [7.57, 1.36, 10.43], [6.16, 2.63, 10.68], [4.54, 6.2, 11.16], [0.74, 6.07, 11.75], [2.47, 0.01, 11.84], [2.49, 6.57, 12.05], [0.6, 4.53, 12.38], [6.29, 2.56, 12.45], [4.37, 4.68, 12.62], [2.45, 2.8, 13.13], [0.55, 0.72, 13.17], [4.18, 0.55, 13.32], [2.32, 1.18, 13.56], [6.15, 1.08, 13.97], [4.45, 4.48, 14.38], [3.01, 5.83, 14.62], [4.87, 2.71, 14.77], [5.81, 5.37, 14.81], [2.54, 1.2, 15.32], [7.45, 1.96, 15.38], [0.58, 4.54, 15.89], [5.12, 0.46, 15.94], [3.37, 4.07, 16.09], [1.94, 5.43, 16.32], [3.84, 2.09, 16.73], [7.67, 1.99, 17.15], [5.8, 2.62, 17.38], [1.8, 2.45, 17.53], [7.53, 0.37, 17.58], [2.02, 5.22, 18.09], [3.67, 0.53, 18.15], [5.79, 5.38, 18.66], [3.89, 3.29, 18.7], [7.52, 3.13, 18.85], [5.66, 3.75, 19.09], [1.85, 3.65, 19.5], [3.75, 0.32, 19.91], [2.32, 1.67, 20.15], [0.58, 5.28, 20.3], [5.12, 1.21, 20.34], [5.84, 3.79, 20.85], [3.08, 4.49, 21.06], [7.49, 0.38, 21.14], [0.79, 3.02, 21.44], [6.72, 6.64, 21.65], [1.16, 1.23, 21.76], [7.13, 4.63, 22.29], [3.26, 4.49, 22.83], [1.42, 5.14, 23.11], [5.03, 5.06, 23.14], [3.21, 2.85, 23.23], [1.06, 0.95, 23.54], [6.89, 3.11, 23.57], [5.56, 0.9, 24.16], [7.06, 5.81, 24.68], [3.2, 5.51, 24.68], [1.28, 6.08, 24.99], [5.06, 6.34, 24.93], [7.4, 2.37, 25.16], [6.14, 2.79, 26.26], [0.36, 0.7, 25.9], [1.07, 3.44, 25.56], [1.4, 5.87, 26.72], [4.97, 8.37, 6.76], [2.96, 7.06, 8.04], [4.99, 11.81, 7.57], [0.38, 11.38, 7.3], [6.76, 12.09, 8.22], [3.3, 11.84, 8.65], [4.87, 8.42, 8.43], [3.39, 9.78, 8.77], [5.59, 6.69, 9.0], [6.11, 9.53, 8.85], [7.31, 11.88, 9.94], [4.62, 12.6, 9.96], [1.11, 8.57, 10.37], [2.28, 11.22, 10.43], [3.98, 8.1, 10.43], [2.56, 9.37, 10.68], [0.94, 12.93, 11.16], [4.78, 12.8, 11.75], [6.51, 6.74, 11.84], [6.53, 13.31, 12.05], [4.64, 11.26, 12.38], [2.69, 9.29, 12.45], [0.77, 11.42, 12.62], [6.49, 9.54, 13.13], [4.59, 7.45, 13.17], [0.59, 7.29, 13.32], [6.35, 7.91, 13.56], [2.55, 7.81, 13.97], [0.85, 11.21, 14.38], [7.05, 12.57, 14.62], [1.27, 9.44, 14.77], [2.22, 12.1, 14.81], [6.57, 7.94, 15.32], [3.85, 8.7, 15.38], [4.61, 11.27, 15.89], [1.52, 7.2, 15.94], [7.41, 10.81, 16.09], [5.98, 12.16, 16.32], [7.88, 8.83, 16.73], [4.07, 8.73, 17.15], [2.2, 9.35, 17.38], [5.84, 9.19, 17.53], [3.93, 7.1, 17.58], [6.06, 11.95, 18.09], [7.71, 7.26, 18.15], [2.2, 12.11, 18.66], [7.93, 10.03, 18.7], [3.93, 9.86, 18.85], [2.06, 10.49, 19.09], [5.89, 10.39, 19.5], [7.78, 7.05, 19.91], [6.35, 8.41, 20.15], [4.61, 12.02, 20.3], [1.52, 7.94, 20.34], [2.27, 10.49, 20.84], [7.19, 11.22, 20.95], [3.92, 7.12, 21.33], [4.84, 9.77, 21.4], [3.08, 13.36, 21.59], [5.27, 7.99, 21.79], [3.59, 11.4, 22.21], [7.35, 11.08, 22.71], [5.56, 11.73, 22.95], [1.48, 11.66, 23.02], [7.31, 9.41, 22.96], [5.3, 7.8, 23.6], [3.3, 9.73, 23.54], [1.48, 7.75, 24.78], [3.62, 12.63, 24.16], [7.26, 12.0, 24.62], [5.45, 12.86, 24.72], [1.62, 12.63, 24.9], [3.57, 9.65, 25.28], [2.23, 10.83, 25.81], [4.06, 7.97, 25.85], [5.0, 10.58, 25.5], [5.14, 13.16, 26.39], [0.53, 13.61, 37.69], [5.05, 1.08, 37.95], [6.49, 1.69, 35.44], [7.39, 12.25, 35.42], [1.21, 12.82, 33.08], [6.15, 13.79, 33.08], [7.2, 0.91, 30.75], [0.47, 11.47, 30.79], [1.99, 11.97, 28.48], [6.98, 12.94, 28.38], [1.44, 7.84, 37.69], [6.4, 8.77, 37.95], [0.19, 9.39, 35.44], [0.66, 6.47, 35.42], [2.12, 7.05, 33.08], [7.06, 8.01, 33.08], [0.89, 8.54, 30.76], [1.31, 5.71, 30.71], [2.87, 6.08, 28.46], [7.56, 7.42, 28.3], [5.93, 11.69, 37.69], [3.25, 12.62, 37.95], [4.68, 13.24, 35.44], [5.15, 10.32, 35.42], [6.61, 10.9, 33.08], [3.91, 11.86, 33.08], [5.41, 12.38, 30.76], [5.81, 9.5, 30.75], [7.31, 10.15, 28.52], [4.62, 11.03, 28.39], [6.83, 5.92, 37.69], [4.15, 6.85, 37.95], [5.59, 7.46, 35.44], [6.05, 4.55, 35.42], [7.51, 5.13, 33.08], [4.81, 6.09, 33.08], [6.26, 6.62, 30.7], [6.71, 3.81, 30.68], [0.69, 4.17, 28.47], [5.53, 5.36, 28.0], [3.68, 9.77, 37.69], [1.01, 10.7, 37.95], [2.44, 11.31, 35.44], [2.91, 8.4, 35.42], [4.36, 8.98, 33.08], [1.67, 9.94, 33.08], [3.15, 10.45, 30.77], [3.56, 7.58, 30.72], [4.93, 8.19, 28.39], [2.27, 9.13, 28.34], [4.58, 3.99, 37.69], [1.91, 4.93, 37.95], [3.34, 5.54, 35.44], [3.81, 2.62, 35.42], [5.26, 3.2, 33.08], [2.57, 4.17, 33.08], [4.06, 4.72, 30.71], [4.5, 1.85, 30.72], [6.09, 2.3, 28.45], [3.39, 3.29, 28.25], [2.34, 2.07, 37.69], [7.3, 3.0, 37.95], [1.1, 3.62, 35.44], [1.56, 0.7, 35.42], [3.02, 1.28, 33.08], [0.32, 2.24, 33.08], [1.81, 2.82, 30.76], [2.72, 13.39, 30.75], [3.83, 0.38, 28.45], [1.17, 1.38, 28.37]], "largest_force_eV_per_A": 0.077}, "notes_on_the_results": {"warnings": ["ZrMo₂O₈'s bare levels, and so the dipole, are those of its partly filled plane, and may be far from a real surface's. So may the line-up, where the crystals hardly bond.", "The Fermi level has reached r²SCAN's own conduction band, whose carriers hold it back, so the barriers are less sure. The edges are read just behind the relaxed atoms.", "The joined cell has rearranged, moving an atom of O in ZrMo₂O₈ by 1.6 Å, and another search could end elsewhere.", "Alone, the slab of ZrMo₂O₈ has rearranged, moving an atom of O by 1.6 Å, much as in the joined cell. Its bare levels are that slab's, and the work is measured against it."]}, "run_times": ["structure search with the learned potential PET-MAD and D3 (224 atoms): 923 s on 16 vCPUs (AMD EPYC).", "r²SCAN+rVV10 potentials and edges of a bulk crystal in our DFT code (22 atoms): 9 s on 16 vCPUs (AMD EPYC).", "HSE06 band edges of a bulk crystal in our DFT code (22 atoms): 20 s on 60 vCPUs (AMD EPYC).", "r²SCAN+rVV10 relaxation of a slab in our DFT code, 3 runs (70 to 224 atoms): 135 to 2,913 s each on 16 vCPUs (Intel Xeon).", "r²SCAN+rVV10 single point of a slab in our DFT code (224 atoms): 744 s on 60 vCPUs (Intel Xeon).", "r²SCAN+rVV10 single point of a slab in our DFT code, 2 runs (70 to 154 atoms): 116 to 314 s each on 16 vCPUs (Intel Xeon)."]}